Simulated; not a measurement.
{"series": "Thermal ALD from Co(Me-amd)2 and SiH2Cl2", "what_changes": "the film or its face", "about": "These values are gathered from the members' own records, and the series may have further members that aren't given here. A pair of members is compared in the methods that have both. The methods disagree on it if two put it in opposite orders, each by more than any stated margin, and it's otherwise too close to tell if one is within that margin. Signs are counted likewise. A percentage is null where the mean size is within the margin. Agreement between methods doesn't show that they're right.", "quantities": [{"quantity": "the lowest temperature at which the film grows, limited or not, in K", "methods_and_checks": ["Our own mean-field simulations of thermal ALD on one face of the film, every 25 °C from 50 to 650 °C, with rate constants from plane-wave DFT: rev-vdW-DF2's structures and vibrations, and each functional's single points. Doses are 10 Pa of the precursor for 2 s and 100 Pa of each co-reactant for 10 s. optB88-vdW is close kin to rev-vdW-DF2, and RPBE has no dispersion, which can give a molecule a false barrier to landing. The model has only the film's own surface and buries free carbon only where a quantity says so, so it can miss the decomposition that ends a real window. It assumes that by-products never return, so that an uphill cycle can run, that a dose of Si or B limits itself, and that just one layer of a compound film can react in a cycle, and mixes freely. It also assumes that H and a co-reactant's own species don't crowd the precursor's, though in DFT's layers they do. Many windows rest on that, so a note gives rev-vdW-DF2's value with shared crowding where it differs. Each cycle has its own list of steps, whose choice can change a carbon-bearing precursor's growth hundreds of times, and decide whether there is any. A full layer can jam, since a step's products need their whole size in it, which can give a false lack of growth. Growth can be very sensitive to those sizes: making one residue 7% smaller cut one cycle's a hundredfold, and giving fragments that differ only in H their own sizes, in place of one, moved some onsets by over 200 K, in several functionals alike. Growth counts as the film's where it's near its composition, the precursor doesn't go on depositing with its residues, and no one foreign solid stays favoured, with over one atom a nm² of its foreign elements on the face, through all the doses (in unlimited growth, the precursor's) of the last cycle, or of most of the last ones where they swing. One usually is after some dose, so a real film may be impure. Growth doesn't count as self-limited where a longer dose of the precursor, or of a co-reactant with Al or Zn, was found to raise the deposit steeply, to several layers. All four functionals put every checked deposition from a halide, a carbonyl or RuO4 too far uphill, by about half of its enthalpy's mean size, so a lack of growth, or etching, may be false even where they agree. This model missed our pass mark against published processes (70% of each outcome right, and temperatures within 50 K, better than guessing their median and 75% in order). So did an earlier version, whose cases guided its changes. It ran at its own doses, on flat faces, and is fitted to no case, but wasn't built blind to any. Growth counted, self-limited or not, at any temperature that the paper tried, unless one foreign solid stayed favoured. The figures are rev-vdW-DF2's. Its new cases are too few for a pass. Of 6 processes that grew the metal, it grew it in 3, but all of those are just old cases with one more dose. In 6 that grew an oxide or a nitride, it grew no metal, but nothing else either. For 7 precursors, its temperatures of decomposition were a mean 219 K from the published ones (42% of the absolute temperature; +162 K with its sign), or 120 K (23%; +40 K) if their carbon can become graphite, against 85 K for guessing their median. Many of the published ones are only upper bounds, and one is disputed. On the old cases, which are no test of the changes, it grew the metal in 19 of the 24 that did (RPBE in 4, and rev-vdW-DF2 in 2 if every adsorbate crowds every other), and wrongly in 3 of the 11 that didn't. It was off by 78 K (16%; +58 K) in 18 lowest reported temperatures of growth, against 47 K for guessing, and by 267 K (50%; +255 K) in 8 of decomposition, or 126 K (24%; +37 K) with graphite, against 86 K. Temperatures outside 50 to 650 °C count as those ends, and without graphite 9 of the 15 precursors didn't decompose below 650 °C. Most of the processes that grew the metal burn the ligands of Ru, Rh or Ir, and none confirms the model's growth from a chloride, or of a silicide or an aluminide. The model also missed our pass mark on published processes for Co, Cu, Ni, Pt, W and four nitrides, with no silicide or aluminide among them. They were listed beforehand, but the model was then changed after runs on closely related cycles, and a few weren't calculated. In rev-vdW-DF2 it grew the metal in 13 of 15 that did (7 if every adsorbate crowds every other, and 4 in RPBE), though two of those were only a Cu precursor's own decomposition. The count stayed at 13 until more of nitrogen's steps were added, which made it 14, but that came after these results had been seen, so the gain is no test. It grew the metal in just 2 of 12 more that had been set aside as poorer tests. It grew a conducting nitride in 2 of 10 that did, and only from 450 °C. Of 28 that gave an oxide, another nitride or nothing, it wrongly grew the conductor in 11 (4 with that crowding), and nothing in 14. With O₂ or O₃ as the only co-reactant, all 12 processes of Co, Cu, Ni and W really gave oxides, but it gave the metal in 7. It was off by a mean 122 K (23% of the absolute temperature; +89 K with its sign) in 11 lowest reported temperatures of growth, most of all on the nitrides, against 79 K for guessing their median. In 11 temperatures of decomposition, many only bounds and none on Cu or Ni, it was off by 264 K (51%; +264 K), or 135 K (26%; +84 K) with graphite, against 66 K. Those figures count as 650 °C the 2 that didn't grow below that, and the 7 that didn't decompose (1 with graphite)."], "members": [{"member": "CoSi(100)", "note": "None up to 923 K in rev-vdW-DF2, r²SCAN+rVV10 and optB88-vdW. The cycles already deposit from 873 K in rev-vdW-DF2 (solid C) and 648 K in RPBE (solid C), and only the favouring of that solid keeps this from counting. How much of it would form wasn't calculated. Any metal from the precursor by itself grows at this compound face's rates, though it would soon cover the face, so such growth may be false. As the precursor lands, a ligand already lets go of much of its hold on the metal, so its binding includes that, and its first barriers aren't those of the whole molecule. Whether a search finds such a form is partly chance, and can make similar precursors' binding differ by over 2 eV. The precursor's carbon has no sink in the model's main runs, so any that stays shuts the face, and limits the growth by assumption. A lack of deposition by the precursor alone, or a window's upper end, is therefore no sign that it's stable. In the other limit, if its carbon can also become graphite with no barrier, which may be too easy, the precursor alone first goes on depositing at 50 °C in rev-vdW-DF2. Only bare C atoms and chains become graphite, so any other fragments can jam the face, and delay that by over 100 K. Each functional takes free Co(Me-amd)2 at its own lowest spin, with 1 unpaired electron in rev-vdW-DF2, but 3 in r²SCAN+rVV10. On the face they all began from rev-vdW-DF2's spin, so one that favours another may bind it too weakly, by up to several tenths of an eV. In rev-vdW-DF2 at 125 to 200 °C a dose converts or removes nearly all of the main solid in the one layer within reach, so with a deeper reach it might go on.", "RPBE": 898.0}, {"member": "CoSi₂(110)", "note": "None up to 923 K in r²SCAN+rVV10 and RPBE. With shared crowding, 548 K. The cycles already deposit from 498 K in rev-vdW-DF2 (solid C), 623 K in r²SCAN+rVV10 (solid C) and 473 K in optB88-vdW (solid C), and only the favouring of that solid keeps this from counting. How much of it would form wasn't calculated. The precursor's carbon has no sink in the model's main runs, so any that stays shuts the face, and limits the growth by assumption. A lack of deposition by the precursor alone, or a window's upper end, is therefore no sign that it's stable. In the other limit, if its carbon can also become graphite with no barrier, which may be too easy, the precursor alone first goes on depositing at 350 °C in rev-vdW-DF2. Only bare C atoms and chains become graphite, so any other fragments can jam the face, and delay that by over 100 K. Each functional takes free Co(Me-amd)2 at its own lowest spin, with 1 unpaired electron in rev-vdW-DF2, but 3 in r²SCAN+rVV10. On the face they all began from rev-vdW-DF2's spin, so one that favours another may bind it too weakly, by up to several tenths of an eV. Near or below the simulated amounts of SiCl*, DFT's layers rebuild the face or react, so their saturation is unsure, and a real face may go on reacting.", "rev-vdW-DF2": 923.0, "optB88-vdW": 798.0}, {"member": "CoSi₂(111)", "note": "None up to 923 K in rev-vdW-DF2, r²SCAN+rVV10, optB88-vdW and RPBE. Any metal from the precursor by itself grows at this compound face's rates, though it would soon cover the face, so such growth may be false. As the precursor lands, a ligand already lets go of much of its hold on the metal, so its binding includes that, and its first barriers aren't those of the whole molecule. Whether a search finds such a form is partly chance, and can make similar precursors' binding differ by over 2 eV. The precursor's carbon has no sink in the model's main runs, so any that stays shuts the face, and limits the growth by assumption. A lack of deposition by the precursor alone, or a window's upper end, is therefore no sign that it's stable. In the other limit, if its carbon can also become graphite with no barrier, which may be too easy, the precursor alone first goes on depositing at 250 °C in rev-vdW-DF2. Only bare C atoms and chains become graphite, so any other fragments can jam the face, and delay that by over 100 K. Each functional takes free Co(Me-amd)2 at its own lowest spin, with 1 unpaired electron in rev-vdW-DF2, but 3 in r²SCAN+rVV10. On the face they all began from rev-vdW-DF2's spin, so one that favours another may bind it too weakly, by up to several tenths of an eV. Near or below the simulated amounts of Cl*, DFT's layers rebuild the face or react, so their saturation is unsure, and a real face may go on reacting."}]}, {"quantity": "the lowest temperature at which the precursor by itself goes on depositing its metal, or a carbide, nitride, oxide or phosphide of it, in K", "methods_and_checks": ["Our own mean-field simulations of thermal ALD on one face of the film, every 25 °C from 50 to 650 °C, with rate constants from plane-wave DFT: rev-vdW-DF2's structures and vibrations, and each functional's single points. Doses are 10 Pa of the precursor for 2 s and 100 Pa of each co-reactant for 10 s. optB88-vdW is close kin to rev-vdW-DF2, and RPBE has no dispersion, which can give a molecule a false barrier to landing. The model has only the film's own surface and buries free carbon only where a quantity says so, so it can miss the decomposition that ends a real window. It assumes that by-products never return, so that an uphill cycle can run, that a dose of Si or B limits itself, and that just one layer of a compound film can react in a cycle, and mixes freely. It also assumes that H and a co-reactant's own species don't crowd the precursor's, though in DFT's layers they do. Many windows rest on that, so a note gives rev-vdW-DF2's value with shared crowding where it differs. Each cycle has its own list of steps, whose choice can change a carbon-bearing precursor's growth hundreds of times, and decide whether there is any. A full layer can jam, since a step's products need their whole size in it, which can give a false lack of growth. Growth can be very sensitive to those sizes: making one residue 7% smaller cut one cycle's a hundredfold, and giving fragments that differ only in H their own sizes, in place of one, moved some onsets by over 200 K, in several functionals alike. Growth counts as the film's where it's near its composition, the precursor doesn't go on depositing with its residues, and no one foreign solid stays favoured, with over one atom a nm² of its foreign elements on the face, through all the doses (in unlimited growth, the precursor's) of the last cycle, or of most of the last ones where they swing. One usually is after some dose, so a real film may be impure. Growth doesn't count as self-limited where a longer dose of the precursor, or of a co-reactant with Al or Zn, was found to raise the deposit steeply, to several layers. All four functionals put every checked deposition from a halide, a carbonyl or RuO4 too far uphill, by about half of its enthalpy's mean size, so a lack of growth, or etching, may be false even where they agree. This model missed our pass mark against published processes (70% of each outcome right, and temperatures within 50 K, better than guessing their median and 75% in order). So did an earlier version, whose cases guided its changes. It ran at its own doses, on flat faces, and is fitted to no case, but wasn't built blind to any. Growth counted, self-limited or not, at any temperature that the paper tried, unless one foreign solid stayed favoured. The figures are rev-vdW-DF2's. Its new cases are too few for a pass. Of 6 processes that grew the metal, it grew it in 3, but all of those are just old cases with one more dose. In 6 that grew an oxide or a nitride, it grew no metal, but nothing else either. For 7 precursors, its temperatures of decomposition were a mean 219 K from the published ones (42% of the absolute temperature; +162 K with its sign), or 120 K (23%; +40 K) if their carbon can become graphite, against 85 K for guessing their median. Many of the published ones are only upper bounds, and one is disputed. On the old cases, which are no test of the changes, it grew the metal in 19 of the 24 that did (RPBE in 4, and rev-vdW-DF2 in 2 if every adsorbate crowds every other), and wrongly in 3 of the 11 that didn't. It was off by 78 K (16%; +58 K) in 18 lowest reported temperatures of growth, against 47 K for guessing, and by 267 K (50%; +255 K) in 8 of decomposition, or 126 K (24%; +37 K) with graphite, against 86 K. Temperatures outside 50 to 650 °C count as those ends, and without graphite 9 of the 15 precursors didn't decompose below 650 °C. Most of the processes that grew the metal burn the ligands of Ru, Rh or Ir, and none confirms the model's growth from a chloride, or of a silicide or an aluminide. The model also missed our pass mark on published processes for Co, Cu, Ni, Pt, W and four nitrides, with no silicide or aluminide among them. They were listed beforehand, but the model was then changed after runs on closely related cycles, and a few weren't calculated. In rev-vdW-DF2 it grew the metal in 13 of 15 that did (7 if every adsorbate crowds every other, and 4 in RPBE), though two of those were only a Cu precursor's own decomposition. The count stayed at 13 until more of nitrogen's steps were added, which made it 14, but that came after these results had been seen, so the gain is no test. It grew the metal in just 2 of 12 more that had been set aside as poorer tests. It grew a conducting nitride in 2 of 10 that did, and only from 450 °C. Of 28 that gave an oxide, another nitride or nothing, it wrongly grew the conductor in 11 (4 with that crowding), and nothing in 14. With O₂ or O₃ as the only co-reactant, all 12 processes of Co, Cu, Ni and W really gave oxides, but it gave the metal in 7. It was off by a mean 122 K (23% of the absolute temperature; +89 K with its sign) in 11 lowest reported temperatures of growth, most of all on the nitrides, against 79 K for guessing their median. In 11 temperatures of decomposition, many only bounds and none on Cu or Ni, it was off by 264 K (51%; +264 K), or 135 K (26%; +84 K) with graphite, against 66 K. Those figures count as 650 °C the 2 that didn't grow below that, and the 7 that didn't decompose (1 with graphite)."], "members": [{"member": "CoSi(100)", "note": "Perhaps lower in rev-vdW-DF2, optB88-vdW and RPBE. With shared crowding, 348 K. Any metal from the precursor by itself grows at this compound face's rates, though it would soon cover the face, so such growth may be false. As the precursor lands, a ligand already lets go of much of its hold on the metal, so its binding includes that, and its first barriers aren't those of the whole molecule. Whether a search finds such a form is partly chance, and can make similar precursors' binding differ by over 2 eV. The precursor's carbon has no sink in the model's main runs, so any that stays shuts the face, and limits the growth by assumption. A lack of deposition by the precursor alone, or a window's upper end, is therefore no sign that it's stable. In the other limit, if its carbon can also become graphite with no barrier, which may be too easy, the precursor alone first goes on depositing at 50 °C in rev-vdW-DF2. Only bare C atoms and chains become graphite, so any other fragments can jam the face, and delay that by over 100 K. Each functional takes free Co(Me-amd)2 at its own lowest spin, with 1 unpaired electron in rev-vdW-DF2, but 3 in r²SCAN+rVV10. On the face they all began from rev-vdW-DF2's spin, so one that favours another may bind it too weakly, by up to several tenths of an eV.", "rev-vdW-DF2": 323.0, "r²SCAN+rVV10": 423.0, "optB88-vdW": 323.0, "RPBE": 323.0}, {"member": "CoSi₂(110)", "note": "No temperature can be given in rev-vdW-DF2, r²SCAN+rVV10, optB88-vdW and RPBE. The precursor's carbon has no sink in the model's main runs, so any that stays shuts the face, and limits the growth by assumption. A lack of deposition by the precursor alone, or a window's upper end, is therefore no sign that it's stable. In the other limit, if its carbon can also become graphite with no barrier, which may be too easy, the precursor alone first goes on depositing at 350 °C in rev-vdW-DF2. Only bare C atoms and chains become graphite, so any other fragments can jam the face, and delay that by over 100 K. Each functional takes free Co(Me-amd)2 at its own lowest spin, with 1 unpaired electron in rev-vdW-DF2, but 3 in r²SCAN+rVV10. On the face they all began from rev-vdW-DF2's spin, so one that favours another may bind it too weakly, by up to several tenths of an eV."}, {"member": "CoSi₂(111)", "note": "With shared crowding, 573 K. Any metal from the precursor by itself grows at this compound face's rates, though it would soon cover the face, so such growth may be false. As the precursor lands, a ligand already lets go of much of its hold on the metal, so its binding includes that, and its first barriers aren't those of the whole molecule. Whether a search finds such a form is partly chance, and can make similar precursors' binding differ by over 2 eV. The precursor's carbon has no sink in the model's main runs, so any that stays shuts the face, and limits the growth by assumption. A lack of deposition by the precursor alone, or a window's upper end, is therefore no sign that it's stable. In the other limit, if its carbon can also become graphite with no barrier, which may be too easy, the precursor alone first goes on depositing at 250 °C in rev-vdW-DF2. Only bare C atoms and chains become graphite, so any other fragments can jam the face, and delay that by over 100 K. Each functional takes free Co(Me-amd)2 at its own lowest spin, with 1 unpaired electron in rev-vdW-DF2, but 3 in r²SCAN+rVV10. On the face they all began from rev-vdW-DF2's spin, so one that favours another may bind it too weakly, by up to several tenths of an eV.", "rev-vdW-DF2": 523.0, "r²SCAN+rVV10": 448.0, "optB88-vdW": 548.0, "RPBE": 748.0}], "agreement": {"margin": 25.0, "all methods but RPBE": {"on_each_member's_sign": {"agree": 2, "disagree": 0}, "on_each_pair's_order": {"agree": 0, "disagree": 0, "too_close_to_tell": 1}}, "all methods": {"on_each_member's_sign": {"agree": 2, "disagree": 0}, "on_each_pair's_order": {"agree": 0, "disagree": 0, "too_close_to_tell": 1}}, "r²SCAN+rVV10 against rev-vdW-DF2": {"on_each_member's_sign": {"agree": 2, "disagree": 0}, "on_each_pair's_order": {"agree": 0, "disagree": 0, "too_close_to_tell": 1}, "mean_difference": 12.5, "mean_absolute_difference_as_percent_of_the_mean_size": 20.7, "mean_absolute_difference_in_changes_between_members_as_percent_of_their_mean_size": 87.5}, "optB88-vdW against rev-vdW-DF2": {"on_each_member's_sign": {"agree": 2, "disagree": 0}, "on_each_pair's_order": {"agree": 1, "disagree": 0}, "mean_difference": 12.5, "mean_absolute_difference_as_percent_of_the_mean_size": 3.0, "mean_absolute_difference_in_changes_between_members_as_percent_of_their_mean_size": 12.5}, "RPBE against rev-vdW-DF2": {"on_each_member's_sign": {"agree": 2, "disagree": 0}, "on_each_pair's_order": {"agree": 1, "disagree": 0}, "mean_difference": 112.0, "mean_absolute_difference_as_percent_of_the_mean_size": 26.6, "mean_absolute_difference_in_changes_between_members_as_percent_of_their_mean_size": 112.5}}}, {"quantity": "the lowest temperature at which one dose of the precursor by itself leaves a C atom a nm² in broken ligands, in K", "methods_and_checks": ["Our own mean-field simulations of thermal ALD on one face of the film, every 25 °C from 50 to 650 °C, with rate constants from plane-wave DFT: rev-vdW-DF2's structures and vibrations, and each functional's single points. Doses are 10 Pa of the precursor for 2 s and 100 Pa of each co-reactant for 10 s. optB88-vdW is close kin to rev-vdW-DF2, and RPBE has no dispersion, which can give a molecule a false barrier to landing. The model has only the film's own surface and buries free carbon only where a quantity says so, so it can miss the decomposition that ends a real window. It assumes that by-products never return, so that an uphill cycle can run, that a dose of Si or B limits itself, and that just one layer of a compound film can react in a cycle, and mixes freely. It also assumes that H and a co-reactant's own species don't crowd the precursor's, though in DFT's layers they do. Many windows rest on that, so a note gives rev-vdW-DF2's value with shared crowding where it differs. Each cycle has its own list of steps, whose choice can change a carbon-bearing precursor's growth hundreds of times, and decide whether there is any. A full layer can jam, since a step's products need their whole size in it, which can give a false lack of growth. Growth can be very sensitive to those sizes: making one residue 7% smaller cut one cycle's a hundredfold, and giving fragments that differ only in H their own sizes, in place of one, moved some onsets by over 200 K, in several functionals alike. Growth counts as the film's where it's near its composition, the precursor doesn't go on depositing with its residues, and no one foreign solid stays favoured, with over one atom a nm² of its foreign elements on the face, through all the doses (in unlimited growth, the precursor's) of the last cycle, or of most of the last ones where they swing. One usually is after some dose, so a real film may be impure. Growth doesn't count as self-limited where a longer dose of the precursor, or of a co-reactant with Al or Zn, was found to raise the deposit steeply, to several layers. All four functionals put every checked deposition from a halide, a carbonyl or RuO4 too far uphill, by about half of its enthalpy's mean size, so a lack of growth, or etching, may be false even where they agree. This model missed our pass mark against published processes (70% of each outcome right, and temperatures within 50 K, better than guessing their median and 75% in order). So did an earlier version, whose cases guided its changes. It ran at its own doses, on flat faces, and is fitted to no case, but wasn't built blind to any. Growth counted, self-limited or not, at any temperature that the paper tried, unless one foreign solid stayed favoured. The figures are rev-vdW-DF2's. Its new cases are too few for a pass. Of 6 processes that grew the metal, it grew it in 3, but all of those are just old cases with one more dose. In 6 that grew an oxide or a nitride, it grew no metal, but nothing else either. For 7 precursors, its temperatures of decomposition were a mean 219 K from the published ones (42% of the absolute temperature; +162 K with its sign), or 120 K (23%; +40 K) if their carbon can become graphite, against 85 K for guessing their median. Many of the published ones are only upper bounds, and one is disputed. On the old cases, which are no test of the changes, it grew the metal in 19 of the 24 that did (RPBE in 4, and rev-vdW-DF2 in 2 if every adsorbate crowds every other), and wrongly in 3 of the 11 that didn't. It was off by 78 K (16%; +58 K) in 18 lowest reported temperatures of growth, against 47 K for guessing, and by 267 K (50%; +255 K) in 8 of decomposition, or 126 K (24%; +37 K) with graphite, against 86 K. Temperatures outside 50 to 650 °C count as those ends, and without graphite 9 of the 15 precursors didn't decompose below 650 °C. Most of the processes that grew the metal burn the ligands of Ru, Rh or Ir, and none confirms the model's growth from a chloride, or of a silicide or an aluminide. The model also missed our pass mark on published processes for Co, Cu, Ni, Pt, W and four nitrides, with no silicide or aluminide among them. They were listed beforehand, but the model was then changed after runs on closely related cycles, and a few weren't calculated. In rev-vdW-DF2 it grew the metal in 13 of 15 that did (7 if every adsorbate crowds every other, and 4 in RPBE), though two of those were only a Cu precursor's own decomposition. The count stayed at 13 until more of nitrogen's steps were added, which made it 14, but that came after these results had been seen, so the gain is no test. It grew the metal in just 2 of 12 more that had been set aside as poorer tests. It grew a conducting nitride in 2 of 10 that did, and only from 450 °C. Of 28 that gave an oxide, another nitride or nothing, it wrongly grew the conductor in 11 (4 with that crowding), and nothing in 14. With O₂ or O₃ as the only co-reactant, all 12 processes of Co, Cu, Ni and W really gave oxides, but it gave the metal in 7. It was off by a mean 122 K (23% of the absolute temperature; +89 K with its sign) in 11 lowest reported temperatures of growth, most of all on the nitrides, against 79 K for guessing their median. In 11 temperatures of decomposition, many only bounds and none on Cu or Ni, it was off by 264 K (51%; +264 K), or 135 K (26%; +84 K) with graphite, against 66 K. Those figures count as 650 °C the 2 that didn't grow below that, and the 7 that didn't decompose (1 with graphite)."], "members": [{"member": "CoSi(100)", "note": "Perhaps lower in rev-vdW-DF2, r²SCAN+rVV10 and optB88-vdW. Any metal from the precursor by itself grows at this compound face's rates, though it would soon cover the face, so such growth may be false. As the precursor lands, a ligand already lets go of much of its hold on the metal, so its binding includes that, and its first barriers aren't those of the whole molecule. Whether a search finds such a form is partly chance, and can make similar precursors' binding differ by over 2 eV. The precursor's carbon has no sink in the model's main runs, so any that stays shuts the face, and limits the growth by assumption. A lack of deposition by the precursor alone, or a window's upper end, is therefore no sign that it's stable. In the other limit, if its carbon can also become graphite with no barrier, which may be too easy, the precursor alone first goes on depositing at 50 °C in rev-vdW-DF2. Only bare C atoms and chains become graphite, so any other fragments can jam the face, and delay that by over 100 K. Each functional takes free Co(Me-amd)2 at its own lowest spin, with 1 unpaired electron in rev-vdW-DF2, but 3 in r²SCAN+rVV10. On the face they all began from rev-vdW-DF2's spin, so one that favours another may bind it too weakly, by up to several tenths of an eV.", "rev-vdW-DF2": 323.0, "r²SCAN+rVV10": 323.0, "optB88-vdW": 323.0, "RPBE": 348.0}, {"member": "CoSi₂(110)", "note": "None up to 923 K in RPBE. Perhaps lower in rev-vdW-DF2, r²SCAN+rVV10 and optB88-vdW. The precursor's carbon has no sink in the model's main runs, so any that stays shuts the face, and limits the growth by assumption. A lack of deposition by the precursor alone, or a window's upper end, is therefore no sign that it's stable. In the other limit, if its carbon can also become graphite with no barrier, which may be too easy, the precursor alone first goes on depositing at 350 °C in rev-vdW-DF2. Only bare C atoms and chains become graphite, so any other fragments can jam the face, and delay that by over 100 K. Each functional takes free Co(Me-amd)2 at its own lowest spin, with 1 unpaired electron in rev-vdW-DF2, but 3 in r²SCAN+rVV10. On the face they all began from rev-vdW-DF2's spin, so one that favours another may bind it too weakly, by up to several tenths of an eV.", "rev-vdW-DF2": 323.0, "r²SCAN+rVV10": 323.0, "optB88-vdW": 323.0}, {"member": "CoSi₂(111)", "note": "Perhaps lower in rev-vdW-DF2, r²SCAN+rVV10, optB88-vdW and RPBE. With shared crowding, 398 K. Any metal from the precursor by itself grows at this compound face's rates, though it would soon cover the face, so such growth may be false. As the precursor lands, a ligand already lets go of much of its hold on the metal, so its binding includes that, and its first barriers aren't those of the whole molecule. Whether a search finds such a form is partly chance, and can make similar precursors' binding differ by over 2 eV. The precursor's carbon has no sink in the model's main runs, so any that stays shuts the face, and limits the growth by assumption. A lack of deposition by the precursor alone, or a window's upper end, is therefore no sign that it's stable. In the other limit, if its carbon can also become graphite with no barrier, which may be too easy, the precursor alone first goes on depositing at 250 °C in rev-vdW-DF2. Only bare C atoms and chains become graphite, so any other fragments can jam the face, and delay that by over 100 K. Each functional takes free Co(Me-amd)2 at its own lowest spin, with 1 unpaired electron in rev-vdW-DF2, but 3 in r²SCAN+rVV10. On the face they all began from rev-vdW-DF2's spin, so one that favours another may bind it too weakly, by up to several tenths of an eV.", "rev-vdW-DF2": 323.0, "r²SCAN+rVV10": 323.0, "optB88-vdW": 323.0, "RPBE": 323.0}], "agreement": {"margin": 25.0, "all methods but RPBE": {"on_each_member's_sign": {"agree": 3, "disagree": 0}, "on_each_pair's_order": {"agree": 0, "disagree": 0, "too_close_to_tell": 3}}, "all methods": {"on_each_member's_sign": {"agree": 3, "disagree": 0}, "on_each_pair's_order": {"agree": 0, "disagree": 0, "too_close_to_tell": 3}}, "r²SCAN+rVV10 against rev-vdW-DF2": {"on_each_member's_sign": {"agree": 3, "disagree": 0}, "on_each_pair's_order": {"agree": 0, "disagree": 0, "too_close_to_tell": 3}, "mean_difference": 0.0, "mean_absolute_difference_as_percent_of_the_mean_size": 0.0, "mean_absolute_difference_in_changes_between_members_as_percent_of_their_mean_size": null}, "optB88-vdW against rev-vdW-DF2": {"on_each_member's_sign": {"agree": 3, "disagree": 0}, "on_each_pair's_order": {"agree": 0, "disagree": 0, "too_close_to_tell": 3}, "mean_difference": 0.0, "mean_absolute_difference_as_percent_of_the_mean_size": 0.0, "mean_absolute_difference_in_changes_between_members_as_percent_of_their_mean_size": null}, "RPBE against rev-vdW-DF2": {"on_each_member's_sign": {"agree": 2, "disagree": 0}, "on_each_pair's_order": {"agree": 0, "disagree": 0, "too_close_to_tell": 1}, "mean_difference": 12.5, "mean_absolute_difference_as_percent_of_the_mean_size": 3.9, "mean_absolute_difference_in_changes_between_members_as_percent_of_their_mean_size": null}}}, {"quantity": "the lowest temperature at which the precursor by itself goes on depositing if its carbon can also become graphite with no barrier, in K", "methods_and_checks": ["Our own mean-field simulations of thermal ALD on one face of the film, every 25 °C from 50 to 650 °C, with rate constants from plane-wave DFT: rev-vdW-DF2's structures and vibrations, and each functional's single points. Doses are 10 Pa of the precursor for 2 s and 100 Pa of each co-reactant for 10 s. optB88-vdW is close kin to rev-vdW-DF2, and RPBE has no dispersion, which can give a molecule a false barrier to landing. The model has only the film's own surface and buries free carbon only where a quantity says so, so it can miss the decomposition that ends a real window. It assumes that by-products never return, so that an uphill cycle can run, that a dose of Si or B limits itself, and that just one layer of a compound film can react in a cycle, and mixes freely. It also assumes that H and a co-reactant's own species don't crowd the precursor's, though in DFT's layers they do. Many windows rest on that, so a note gives rev-vdW-DF2's value with shared crowding where it differs. Each cycle has its own list of steps, whose choice can change a carbon-bearing precursor's growth hundreds of times, and decide whether there is any. A full layer can jam, since a step's products need their whole size in it, which can give a false lack of growth. Growth can be very sensitive to those sizes: making one residue 7% smaller cut one cycle's a hundredfold, and giving fragments that differ only in H their own sizes, in place of one, moved some onsets by over 200 K, in several functionals alike. Growth counts as the film's where it's near its composition, the precursor doesn't go on depositing with its residues, and no one foreign solid stays favoured, with over one atom a nm² of its foreign elements on the face, through all the doses (in unlimited growth, the precursor's) of the last cycle, or of most of the last ones where they swing. One usually is after some dose, so a real film may be impure. Growth doesn't count as self-limited where a longer dose of the precursor, or of a co-reactant with Al or Zn, was found to raise the deposit steeply, to several layers. All four functionals put every checked deposition from a halide, a carbonyl or RuO4 too far uphill, by about half of its enthalpy's mean size, so a lack of growth, or etching, may be false even where they agree. This model missed our pass mark against published processes (70% of each outcome right, and temperatures within 50 K, better than guessing their median and 75% in order). So did an earlier version, whose cases guided its changes. It ran at its own doses, on flat faces, and is fitted to no case, but wasn't built blind to any. Growth counted, self-limited or not, at any temperature that the paper tried, unless one foreign solid stayed favoured. The figures are rev-vdW-DF2's. Its new cases are too few for a pass. Of 6 processes that grew the metal, it grew it in 3, but all of those are just old cases with one more dose. In 6 that grew an oxide or a nitride, it grew no metal, but nothing else either. For 7 precursors, its temperatures of decomposition were a mean 219 K from the published ones (42% of the absolute temperature; +162 K with its sign), or 120 K (23%; +40 K) if their carbon can become graphite, against 85 K for guessing their median. Many of the published ones are only upper bounds, and one is disputed. On the old cases, which are no test of the changes, it grew the metal in 19 of the 24 that did (RPBE in 4, and rev-vdW-DF2 in 2 if every adsorbate crowds every other), and wrongly in 3 of the 11 that didn't. It was off by 78 K (16%; +58 K) in 18 lowest reported temperatures of growth, against 47 K for guessing, and by 267 K (50%; +255 K) in 8 of decomposition, or 126 K (24%; +37 K) with graphite, against 86 K. Temperatures outside 50 to 650 °C count as those ends, and without graphite 9 of the 15 precursors didn't decompose below 650 °C. Most of the processes that grew the metal burn the ligands of Ru, Rh or Ir, and none confirms the model's growth from a chloride, or of a silicide or an aluminide. The model also missed our pass mark on published processes for Co, Cu, Ni, Pt, W and four nitrides, with no silicide or aluminide among them. They were listed beforehand, but the model was then changed after runs on closely related cycles, and a few weren't calculated. In rev-vdW-DF2 it grew the metal in 13 of 15 that did (7 if every adsorbate crowds every other, and 4 in RPBE), though two of those were only a Cu precursor's own decomposition. The count stayed at 13 until more of nitrogen's steps were added, which made it 14, but that came after these results had been seen, so the gain is no test. It grew the metal in just 2 of 12 more that had been set aside as poorer tests. It grew a conducting nitride in 2 of 10 that did, and only from 450 °C. Of 28 that gave an oxide, another nitride or nothing, it wrongly grew the conductor in 11 (4 with that crowding), and nothing in 14. With O₂ or O₃ as the only co-reactant, all 12 processes of Co, Cu, Ni and W really gave oxides, but it gave the metal in 7. It was off by a mean 122 K (23% of the absolute temperature; +89 K with its sign) in 11 lowest reported temperatures of growth, most of all on the nitrides, against 79 K for guessing their median. In 11 temperatures of decomposition, many only bounds and none on Cu or Ni, it was off by 264 K (51%; +264 K), or 135 K (26%; +84 K) with graphite, against 66 K. Those figures count as 650 °C the 2 that didn't grow below that, and the 7 that didn't decompose (1 with graphite)."], "members": [{"member": "CoSi(100)", "note": "Perhaps lower in rev-vdW-DF2, optB88-vdW and RPBE. With shared crowding, 348 K. Any metal from the precursor by itself grows at this compound face's rates, though it would soon cover the face, so such growth may be false. As the precursor lands, a ligand already lets go of much of its hold on the metal, so its binding includes that, and its first barriers aren't those of the whole molecule. Whether a search finds such a form is partly chance, and can make similar precursors' binding differ by over 2 eV. The precursor's carbon has no sink in the model's main runs, so any that stays shuts the face, and limits the growth by assumption. A lack of deposition by the precursor alone, or a window's upper end, is therefore no sign that it's stable. In the other limit, if its carbon can also become graphite with no barrier, which may be too easy, the precursor alone first goes on depositing at 50 °C in rev-vdW-DF2. Only bare C atoms and chains become graphite, so any other fragments can jam the face, and delay that by over 100 K. Each functional takes free Co(Me-amd)2 at its own lowest spin, with 1 unpaired electron in rev-vdW-DF2, but 3 in r²SCAN+rVV10. On the face they all began from rev-vdW-DF2's spin, so one that favours another may bind it too weakly, by up to several tenths of an eV.", "rev-vdW-DF2": 323.0, "r²SCAN+rVV10": 423.0, "optB88-vdW": 323.0, "RPBE": 323.0}, {"member": "CoSi₂(110)", "note": "No temperature can be given in RPBE. With shared crowding, none. The precursor's carbon has no sink in the model's main runs, so any that stays shuts the face, and limits the growth by assumption. A lack of deposition by the precursor alone, or a window's upper end, is therefore no sign that it's stable. In the other limit, if its carbon can also become graphite with no barrier, which may be too easy, the precursor alone first goes on depositing at 350 °C in rev-vdW-DF2. Only bare C atoms and chains become graphite, so any other fragments can jam the face, and delay that by over 100 K. Each functional takes free Co(Me-amd)2 at its own lowest spin, with 1 unpaired electron in rev-vdW-DF2, but 3 in r²SCAN+rVV10. On the face they all began from rev-vdW-DF2's spin, so one that favours another may bind it too weakly, by up to several tenths of an eV.", "rev-vdW-DF2": 623.0, "r²SCAN+rVV10": 698.0, "optB88-vdW": 598.0}, {"member": "CoSi₂(111)", "note": "With shared crowding, 573 K. Any metal from the precursor by itself grows at this compound face's rates, though it would soon cover the face, so such growth may be false. As the precursor lands, a ligand already lets go of much of its hold on the metal, so its binding includes that, and its first barriers aren't those of the whole molecule. Whether a search finds such a form is partly chance, and can make similar precursors' binding differ by over 2 eV. The precursor's carbon has no sink in the model's main runs, so any that stays shuts the face, and limits the growth by assumption. A lack of deposition by the precursor alone, or a window's upper end, is therefore no sign that it's stable. In the other limit, if its carbon can also become graphite with no barrier, which may be too easy, the precursor alone first goes on depositing at 250 °C in rev-vdW-DF2. Only bare C atoms and chains become graphite, so any other fragments can jam the face, and delay that by over 100 K. Each functional takes free Co(Me-amd)2 at its own lowest spin, with 1 unpaired electron in rev-vdW-DF2, but 3 in r²SCAN+rVV10. On the face they all began from rev-vdW-DF2's spin, so one that favours another may bind it too weakly, by up to several tenths of an eV.", "rev-vdW-DF2": 523.0, "r²SCAN+rVV10": 448.0, "optB88-vdW": 548.0, "RPBE": 748.0}], "agreement": {"margin": 25.0, "all methods but RPBE": {"on_each_member's_sign": {"agree": 3, "disagree": 0}, "on_each_pair's_order": {"agree": 2, "disagree": 0, "too_close_to_tell": 1}}, "all methods": {"on_each_member's_sign": {"agree": 3, "disagree": 0}, "on_each_pair's_order": {"agree": 2, "disagree": 0, "too_close_to_tell": 1}}, "r²SCAN+rVV10 against rev-vdW-DF2": {"on_each_member's_sign": {"agree": 3, "disagree": 0}, "on_each_pair's_order": {"agree": 2, "disagree": 0, "too_close_to_tell": 1}, "mean_difference": 33.3, "mean_absolute_difference_as_percent_of_the_mean_size": 17.0, "mean_absolute_difference_in_changes_between_members_as_percent_of_their_mean_size": 58.3}, "optB88-vdW against rev-vdW-DF2": {"on_each_member's_sign": {"agree": 3, "disagree": 0}, "on_each_pair's_order": {"agree": 3, "disagree": 0}, "mean_difference": 0.0, "mean_absolute_difference_as_percent_of_the_mean_size": 3.4, "mean_absolute_difference_in_changes_between_members_as_percent_of_their_mean_size": 16.7}, "RPBE against rev-vdW-DF2": {"on_each_member's_sign": {"agree": 2, "disagree": 0}, "on_each_pair's_order": {"agree": 1, "disagree": 0}, "mean_difference": 112.0, "mean_absolute_difference_as_percent_of_the_mean_size": 26.6, "mean_absolute_difference_in_changes_between_members_as_percent_of_their_mean_size": 112.5}}}, {"quantity": "the width of the film's window of self-limited growth up to 400 °C, in K (25 for each temperature in it)", "methods_and_checks": ["Our own mean-field simulations of thermal ALD on one face of the film, every 25 °C from 50 to 650 °C, with rate constants from plane-wave DFT: rev-vdW-DF2's structures and vibrations, and each functional's single points. Doses are 10 Pa of the precursor for 2 s and 100 Pa of each co-reactant for 10 s. optB88-vdW is close kin to rev-vdW-DF2, and RPBE has no dispersion, which can give a molecule a false barrier to landing. The model has only the film's own surface and buries free carbon only where a quantity says so, so it can miss the decomposition that ends a real window. It assumes that by-products never return, so that an uphill cycle can run, that a dose of Si or B limits itself, and that just one layer of a compound film can react in a cycle, and mixes freely. It also assumes that H and a co-reactant's own species don't crowd the precursor's, though in DFT's layers they do. Many windows rest on that, so a note gives rev-vdW-DF2's value with shared crowding where it differs. Each cycle has its own list of steps, whose choice can change a carbon-bearing precursor's growth hundreds of times, and decide whether there is any. A full layer can jam, since a step's products need their whole size in it, which can give a false lack of growth. Growth can be very sensitive to those sizes: making one residue 7% smaller cut one cycle's a hundredfold, and giving fragments that differ only in H their own sizes, in place of one, moved some onsets by over 200 K, in several functionals alike. Growth counts as the film's where it's near its composition, the precursor doesn't go on depositing with its residues, and no one foreign solid stays favoured, with over one atom a nm² of its foreign elements on the face, through all the doses (in unlimited growth, the precursor's) of the last cycle, or of most of the last ones where they swing. One usually is after some dose, so a real film may be impure. Growth doesn't count as self-limited where a longer dose of the precursor, or of a co-reactant with Al or Zn, was found to raise the deposit steeply, to several layers. All four functionals put every checked deposition from a halide, a carbonyl or RuO4 too far uphill, by about half of its enthalpy's mean size, so a lack of growth, or etching, may be false even where they agree. This model missed our pass mark against published processes (70% of each outcome right, and temperatures within 50 K, better than guessing their median and 75% in order). So did an earlier version, whose cases guided its changes. It ran at its own doses, on flat faces, and is fitted to no case, but wasn't built blind to any. Growth counted, self-limited or not, at any temperature that the paper tried, unless one foreign solid stayed favoured. The figures are rev-vdW-DF2's. Its new cases are too few for a pass. Of 6 processes that grew the metal, it grew it in 3, but all of those are just old cases with one more dose. In 6 that grew an oxide or a nitride, it grew no metal, but nothing else either. For 7 precursors, its temperatures of decomposition were a mean 219 K from the published ones (42% of the absolute temperature; +162 K with its sign), or 120 K (23%; +40 K) if their carbon can become graphite, against 85 K for guessing their median. Many of the published ones are only upper bounds, and one is disputed. On the old cases, which are no test of the changes, it grew the metal in 19 of the 24 that did (RPBE in 4, and rev-vdW-DF2 in 2 if every adsorbate crowds every other), and wrongly in 3 of the 11 that didn't. It was off by 78 K (16%; +58 K) in 18 lowest reported temperatures of growth, against 47 K for guessing, and by 267 K (50%; +255 K) in 8 of decomposition, or 126 K (24%; +37 K) with graphite, against 86 K. Temperatures outside 50 to 650 °C count as those ends, and without graphite 9 of the 15 precursors didn't decompose below 650 °C. Most of the processes that grew the metal burn the ligands of Ru, Rh or Ir, and none confirms the model's growth from a chloride, or of a silicide or an aluminide. The model also missed our pass mark on published processes for Co, Cu, Ni, Pt, W and four nitrides, with no silicide or aluminide among them. They were listed beforehand, but the model was then changed after runs on closely related cycles, and a few weren't calculated. In rev-vdW-DF2 it grew the metal in 13 of 15 that did (7 if every adsorbate crowds every other, and 4 in RPBE), though two of those were only a Cu precursor's own decomposition. The count stayed at 13 until more of nitrogen's steps were added, which made it 14, but that came after these results had been seen, so the gain is no test. It grew the metal in just 2 of 12 more that had been set aside as poorer tests. It grew a conducting nitride in 2 of 10 that did, and only from 450 °C. Of 28 that gave an oxide, another nitride or nothing, it wrongly grew the conductor in 11 (4 with that crowding), and nothing in 14. With O₂ or O₃ as the only co-reactant, all 12 processes of Co, Cu, Ni and W really gave oxides, but it gave the metal in 7. It was off by a mean 122 K (23% of the absolute temperature; +89 K with its sign) in 11 lowest reported temperatures of growth, most of all on the nitrides, against 79 K for guessing their median. In 11 temperatures of decomposition, many only bounds and none on Cu or Ni, it was off by 264 K (51%; +264 K), or 135 K (26%; +84 K) with graphite, against 66 K. Those figures count as 650 °C the 2 that didn't grow below that, and the 7 that didn't decompose (1 with graphite)."], "members": [{"member": "CoSi(100)", "note": "Any metal from the precursor by itself grows at this compound face's rates, though it would soon cover the face, so such growth may be false. As the precursor lands, a ligand already lets go of much of its hold on the metal, so its binding includes that, and its first barriers aren't those of the whole molecule. Whether a search finds such a form is partly chance, and can make similar precursors' binding differ by over 2 eV. The precursor's carbon has no sink in the model's main runs, so any that stays shuts the face, and limits the growth by assumption. A lack of deposition by the precursor alone, or a window's upper end, is therefore no sign that it's stable. In the other limit, if its carbon can also become graphite with no barrier, which may be too easy, the precursor alone first goes on depositing at 50 °C in rev-vdW-DF2. Only bare C atoms and chains become graphite, so any other fragments can jam the face, and delay that by over 100 K. Each functional takes free Co(Me-amd)2 at its own lowest spin, with 1 unpaired electron in rev-vdW-DF2, but 3 in r²SCAN+rVV10. On the face they all began from rev-vdW-DF2's spin, so one that favours another may bind it too weakly, by up to several tenths of an eV. In rev-vdW-DF2 at 125 to 200 °C a dose converts or removes nearly all of the main solid in the one layer within reach, so with a deeper reach it might go on.", "rev-vdW-DF2": 0.0, "r²SCAN+rVV10": 0.0, "optB88-vdW": 0.0, "RPBE": 0.0}, {"member": "CoSi₂(110)", "note": "With shared crowding, 150 K. The precursor's carbon has no sink in the model's main runs, so any that stays shuts the face, and limits the growth by assumption. A lack of deposition by the precursor alone, or a window's upper end, is therefore no sign that it's stable. In the other limit, if its carbon can also become graphite with no barrier, which may be too easy, the precursor alone first goes on depositing at 350 °C in rev-vdW-DF2. Only bare C atoms and chains become graphite, so any other fragments can jam the face, and delay that by over 100 K. Each functional takes free Co(Me-amd)2 at its own lowest spin, with 1 unpaired electron in rev-vdW-DF2, but 3 in r²SCAN+rVV10. On the face they all began from rev-vdW-DF2's spin, so one that favours another may bind it too weakly, by up to several tenths of an eV. Near or below the simulated amounts of SiCl*, DFT's layers rebuild the face or react, so their saturation is unsure, and a real face may go on reacting.", "rev-vdW-DF2": 0.0, "r²SCAN+rVV10": 0.0, "optB88-vdW": 0.0, "RPBE": 0.0}, {"member": "CoSi₂(111)", "note": "Any metal from the precursor by itself grows at this compound face's rates, though it would soon cover the face, so such growth may be false. As the precursor lands, a ligand already lets go of much of its hold on the metal, so its binding includes that, and its first barriers aren't those of the whole molecule. Whether a search finds such a form is partly chance, and can make similar precursors' binding differ by over 2 eV. The precursor's carbon has no sink in the model's main runs, so any that stays shuts the face, and limits the growth by assumption. A lack of deposition by the precursor alone, or a window's upper end, is therefore no sign that it's stable. In the other limit, if its carbon can also become graphite with no barrier, which may be too easy, the precursor alone first goes on depositing at 250 °C in rev-vdW-DF2. Only bare C atoms and chains become graphite, so any other fragments can jam the face, and delay that by over 100 K. Each functional takes free Co(Me-amd)2 at its own lowest spin, with 1 unpaired electron in rev-vdW-DF2, but 3 in r²SCAN+rVV10. On the face they all began from rev-vdW-DF2's spin, so one that favours another may bind it too weakly, by up to several tenths of an eV. Near or below the simulated amounts of Cl*, DFT's layers rebuild the face or react, so their saturation is unsure, and a real face may go on reacting.", "rev-vdW-DF2": 0.0, "r²SCAN+rVV10": 0.0, "optB88-vdW": 0.0, "RPBE": 0.0}], "agreement": {"margin": 25.0, "all methods but RPBE": {"on_each_member's_sign": {"agree": 0, "disagree": 0, "too_close_to_tell": 3}, "on_each_pair's_order": {"agree": 0, "disagree": 0, "too_close_to_tell": 3}}, "all methods": {"on_each_member's_sign": {"agree": 0, "disagree": 0, "too_close_to_tell": 3}, "on_each_pair's_order": {"agree": 0, "disagree": 0, "too_close_to_tell": 3}}, "r²SCAN+rVV10 against rev-vdW-DF2": {"on_each_member's_sign": {"agree": 0, "disagree": 0, "too_close_to_tell": 3}, "on_each_pair's_order": {"agree": 0, "disagree": 0, "too_close_to_tell": 3}, "mean_difference": 0.0, "mean_absolute_difference_as_percent_of_the_mean_size": null, "mean_absolute_difference_in_changes_between_members_as_percent_of_their_mean_size": null}, "optB88-vdW against rev-vdW-DF2": {"on_each_member's_sign": {"agree": 0, "disagree": 0, "too_close_to_tell": 3}, "on_each_pair's_order": {"agree": 0, "disagree": 0, "too_close_to_tell": 3}, "mean_difference": 0.0, "mean_absolute_difference_as_percent_of_the_mean_size": null, "mean_absolute_difference_in_changes_between_members_as_percent_of_their_mean_size": null}, "RPBE against rev-vdW-DF2": {"on_each_member's_sign": {"agree": 0, "disagree": 0, "too_close_to_tell": 3}, "on_each_pair's_order": {"agree": 0, "disagree": 0, "too_close_to_tell": 3}, "mean_difference": 0.0, "mean_absolute_difference_as_percent_of_the_mean_size": null, "mean_absolute_difference_in_changes_between_members_as_percent_of_their_mean_size": null}}}]}